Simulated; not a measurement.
{"film": "amorphous Al–Sn–Zn oxide (Al:Sn:Zn = 1:2:4)", "defect": "an oxygen vacancy", "series": "Oxygen vacancies in amorphous Al–Sn–Zn oxide (Al:Sn:Zn = 1:2:4), from site to site", "method": "Plane-wave PAW DFT in our DFT code, at the one k-point (¼, ¼, ¼) and at the film's own fixed lattice. r²SCAN found the structures, with the middle of a smooth cutoff at 330 eV in the searches and then at 540 eV. HSE06, DD-PBE0 and HISS are single points at those structures, at 510 eV. DD-PBE0 has 1/ε∞ = 0.287 of exact exchange, by the film's calculated ε∞, and HISS is a double range-separated hybrid. An even number of electrons was relaxed without spin, and then tested for a lower magnetic state in r²SCAN, but in the hybrids only at saddles with a narrow gap. \"HSE06, relaxed\" is no single point, but has each structure converged again in HSE06. At each charge DFT relaxed starting structures about the site, and for a full shell that stayed there a learned potential proposed more. The lowest form at the site was taken, which needn't be the lowest in the cell. Where hops were searched, it then settled, step by step, into any lower minimum that it reaches with its electrons kept, either over less than 0.2 eV or, if that minimum is no hop away, by a way no higher than its lowest hop. Values are for the settled form unless they say otherwise. A vacancy lies at that O site of the perfect film which is left over when all O are matched to those by the least movement, so it can move while trapped electrons stay on some of the same metals. An ionised one often settles at another site, and its main level then includes that move. Annealing, which wasn't done, would let an ionised one find lower sites and the glass close up further about it, and so raise its levels. Where no other start held two electrons, some moved metals or an O by 1 to 3 Å to make room for them, and how fast such a form arises is unknown. A hop moves an O or H by over 1.5 Å to another site, or changes what an H is bonded to. It keeps any trapped electrons at every minimum and saddle on its way, and in r²SCAN has a barrier back of at least 0.15 eV. Its barrier is r²SCAN's highest saddle over the start, with no zero-point energy or correction for images. Where it has several, those within 0.1 eV of that one were tested too, and some lower ones, as where its prefactor is large. Its rate adds the waiting time over any of them that lengthens the wait by a quarter or more in some method. An untested one may still be the slowest. A rate is along that one way, and counts no time in any minimum but the start. A hop's end may fall further. A single hop may be undone, so these aren't the activation energies of diffusion. Climbing-image nudged elastic bands (NEBs) ran towards the likeliest neighbouring minima. A saddle was sought at each hump, and any that converged was relaxed down both sides, until saddles, or NEBs with no hump, joined the two ends, or a few rounds had run. The lowest hops found are given, with each sort of end in turn. Rates are from harmonic transition-state theory with quantum modes and no thermal expansion, times Skodje and Truhlar's tunnelling factor for a parabolic barrier. A prefactor is one saddle's rate divided by exp(−barrier/kT), so it includes the zero-point energy, which the barrier leaves out. Every method's rate has r²SCAN's prefactor, in which any other mode within 15 cm⁻¹ of zero counts as 15. The modes are the whole cell's, at the lower cutoff. Structures and charges are r²SCAN's. A metal counts as bonded to O and to H within 2.35 and 2.2 Å for Al, 2.6 and 2.35 Å for Sn and 2.5 and 2.25 Å for Zn. A bond to O is broken or made if it passes that by 0.15 Å on both sides. Coordinates are in Å from the O, the vacant site, the H or the middle of two H.", "film's_making": "The film is modelled by 6 cubic and periodic cells of 165 atoms, with no surface and no hydrogen of their own. They're fully oxidised (Al at +3, Sn at +4, Zn at +2), so no cation dopes them, and they have no carriers. A learned potential cooled each from a melt, at 30 K/ps from 1,900 to 700 K, at no pressure. Its cations began mixed at random, and cells so small can't show whether they would separate. r²SCAN relaxed the cells to zero pressure, though a cube keeps a shear stress, mostly of 1 to 2 GPa, and aged them: it put a vacancy (neutral, and +2) or a proton at each O, or a hydride beside each metal atom, relaxed, undid that and relaxed again, and kept forms that were over 0.04 eV lower with no O–O or metal–metal bond. A wider search can still find lower ones. A sputtered or ALD film isn't made so, and its structure may differ.", "known_errors": "A random sample of defects was repeated, across some tens of amorphous oxides of In or Sn with various other cations. At the same structures, 55 r²SCAN barriers differed in VASP by 0.04 eV (root mean square; 5% of their mean). Against the RPA at the same structures, 227 barriers differed by 14% of their mean in r²SCAN, 8% in HSE06, 7% in DD-PBE0 and 18% in HISS (root mean squares). On average r²SCAN's were 7% lower, and HISS's 7% higher. The following tests are of the same methods in amorphous In–Ga–Zn oxides, and not in this film. At 34 sites r²SCAN's search was repeated with twice the effort and another seed. Of their 50 lowest barriers, 37 stayed within 0.05 eV. The rest moved by a median of 24%, and three several-fold, mostly as the defect began in another form. At the full cutoff and with opposite finite differences, 12 hops' r²SCAN prefactors moved by 0.08 of a decade (root mean square; 20%), but the harmonic approximation itself wasn't tested. Converged again in cells eight times as large, in r²SCAN at the lower cutoff, 61 barriers moved by 0.10 eV (root mean square; 12% of their mean), and most where the defect rearranges the film widely. Nine more had saddles whose filled level lay over r²SCAN's conduction edge or within 0.3 eV of it, and at least four of those ionised. Even with their electrons kept at the defect, the nine fell by 25% on average (17% in HSE06 at those structures), and two by over 75%. ", "lab_check": "Nothing that this method gives for defects in this film has been checked against measurements. Against six measured amorphous oxides with Sn or Mg, HSE06's gaps were on average 31% too narrow, and HISS's and DD-PBE0's 12 and 15% off (root mean squares). What follows is of the same method in oxides of In, Ga and Zn alone. We found no measured barrier or rate that is known to be this defect's, so these values are unchecked. Models of films' anneals and transistors' drift that were built on like calculations have missed their tests against measurements.", "cell": {"atoms": "Al10 Sn20 Zn40 O95", "side_Å": 12.65, "film's_density_g/cm³": 5.56}, "site": "cell 3, site 76 (Sn3Zn), an O that was chosen at random, apart from its cell's others", "charges": [{"charge": "+2", "start": {"vacant_O_site_in_the_perfect_film": {"its_metals_(and_how_many_O_each_has)": "Zn at 2.01 Å (4 O), Sn at 2.04 Å (6 O), Sn at 2.18 Å (6 O), Sn at 2.50 Å (6 O)", "Bader_charge_e": -1.31, "electron's_potential_energy_over_the_mean_at_O_eV": -0.25}}, "search": "13 relaxations at neighbouring places, 24 NEBs and 25 saddles", "hops": [{"hop": "the vacancy moves", "saddles_on_the_way": 1, "film's_change": {"furthest_move": "O by 1.66 Å", "move_over_0.5_Å": "3 O", "bonds_broken": "1 Sn–O and 1 Zn–O", "bonds_made": "1 Zn–O"}, "saddle": {"its_unstable_mode_moves_most": "O", "moving_O's_metals": "Sn at 1.95 Å (5 O), Sn at 2.01 Å (6 O)", "atoms_within_3.5_Å_of_the_moving_O_xyz": "O 0.00 0.00 0.00; Sn -1.59 -0.55 -1.00; Sn 1.11 0.44 1.62; O -1.93 -1.96 0.49; O -1.21 0.87 -2.39; O 2.35 -1.23 1.18; O 0.24 -0.94 2.79; Sn 1.91 -2.22 -0.42; O 2.46 1.60 0.61; O 0.11 2.16 2.07; Zn -1.24 2.61 0.85; O 1.37 -1.76 -2.20; Sn -1.61 -1.56 2.47; O -1.37 -1.96 -2.44", "imaginary_wavenumber_cm⁻¹": 134}, "end": {"metals_about_the_emptied_site": "Sn3"}, "end_over_the_start_eV": {"r²SCAN": -0.22, "HSE06": -0.25, "DD-PBE0": -0.24, "HISS": -0.21, "HSE06, relaxed": -0.25}, "barrier_eV": {"r²SCAN": 0.32, "HSE06": 0.29, "DD-PBE0": 0.3, "HISS": 0.31, "HSE06, relaxed": 0.3}, "barrier's_range_across_methods": {"eV": 0.03, "percent_of_their_mean": 9}, "zero-point_change_eV": -0.02, "rates": {"100 °C": {"prefactor_THz": 9.6, "log10_of_the_rate_per_second": {"r²SCAN": 8.6, "HSE06": 9.0, "DD-PBE0": 9.0, "HISS": 8.8, "HSE06, relaxed": 9.0}, "range_in_decades": 0.4}, "250 °C": {"prefactor_THz": 9.3, "log10_of_the_rate_per_second": {"r²SCAN": 9.9, "HSE06": 10.1, "DD-PBE0": 10.1, "HISS": 10.0, "HSE06, relaxed": 10.1}, "range_in_decades": 0.3}, "400 °C": {"prefactor_THz": 9.2, "log10_of_the_rate_per_second": {"r²SCAN": 10.6, "HSE06": 10.8, "DD-PBE0": 10.7, "HISS": 10.6, "HSE06, relaxed": 10.7}, "range_in_decades": 0.2}}}, {"hop": "the vacancy moves", "saddles_on_the_way": 3, "film's_change": {"furthest_move": "O by 3.05 Å", "move_over_0.5_Å": "3 O, 3 Zn and 1 Sn", "bonds_broken": "1 Sn–O and 6 Zn–O", "bonds_made": "1 Sn–O and 4 Zn–O"}, "saddle": {"its_unstable_mode_moves_most": "O", "moving_O's_metals": "Sn at 1.96 Å (4 O), Sn at 2.09 Å (6 O)", "atoms_within_3.5_Å_of_the_moving_O_xyz": "O 0.00 0.00 0.00; Sn -0.79 -1.70 0.56; Sn 2.04 0.44 -0.10; O 1.61 -0.43 -2.01; Sn -0.36 -0.53 -2.54; O 1.38 2.28 0.34; O -0.88 -2.16 -1.38; Zn -0.19 2.76 -0.55; O -1.60 0.76 2.35; Al -2.68 1.43 1.16; O -1.84 2.69 0.24; O 3.04 -1.36 -0.11; O 0.37 -3.08 1.35; O -2.11 -1.84 1.99", "imaginary_wavenumber_cm⁻¹": 52}, "end": {"metals_about_the_emptied_site": "SnZn3"}, "end_over_the_start_eV": {"r²SCAN": -0.14, "HSE06": -0.12, "DD-PBE0": -0.13, "HISS": -0.16, "HSE06, relaxed": -0.13}, "barrier_eV": {"r²SCAN": 0.39, "HSE06": 0.35, "DD-PBE0": 0.3, "HISS": 0.17, "HSE06, relaxed": 0.36}, "barrier's_range_across_methods": {"eV": 0.22, "percent_of_their_mean": 69}, "zero-point_change_eV": 0.08, "rates": {"100 °C": {"prefactor_THz": 0.31, "log10_of_the_rate_per_second": {"r²SCAN": 6.2, "HSE06": 6.8, "DD-PBE0": 7.5, "HISS": 9.1, "HSE06, relaxed": 6.6}, "range_in_decades": 2.9}, "250 °C": {"prefactor_THz": 0.5, "log10_of_the_rate_per_second": {"r²SCAN": 7.9, "HSE06": 8.3, "DD-PBE0": 8.8, "HISS": 10.0, "HSE06, relaxed": 8.2}, "range_in_decades": 2.1}, "400 °C": {"prefactor_THz": 0.61, "log10_of_the_rate_per_second": {"r²SCAN": 8.9, "HSE06": 9.2, "DD-PBE0": 9.6, "HISS": 10.5, "HSE06, relaxed": 9.1}, "range_in_decades": 1.6}}}, {"hop": "the vacancy moves", "saddles_on_the_way": 2, "at_the_highest": "a rearrangement on the way", "film's_change": {"furthest_move": "O by 2.33 Å", "move_over_0.5_Å": "7 O, 2 Zn, 1 Al and 1 Sn", "bonds_broken": "2 Sn–O and 4 Zn–O", "bonds_made": "1 Al–O, 2 Sn–O and 7 Zn–O"}, "saddle": {"its_unstable_mode_moves_most": "O", "moving_O's_metals": "Al at 1.76 Å (4 O), Zn at 1.84 Å (3 O), Zn at 2.07 Å (3 O), Sn at 2.53 Å (6 O)", "atoms_within_3.5_Å_of_the_moving_O_xyz": "O 0.00 0.00 0.00; Al -0.60 -1.17 1.17; Zn 1.80 0.24 -0.33; Zn -1.14 0.47 -1.66; Sn -1.30 1.89 1.07; O -1.44 0.09 2.15; O -2.28 1.37 -0.55; O -1.58 -2.38 0.41; O 0.23 2.90 0.12; O 0.73 -2.04 2.01; O -0.26 -0.38 -3.00; O 2.05 1.13 -1.95; O 3.28 -0.34 0.61", "imaginary_wavenumber_cm⁻¹": 67}, "end": {"metals_about_the_emptied_site": "AlSnZn2"}, "end_over_the_start_eV": {"r²SCAN": -0.96, "HSE06": -0.96, "DD-PBE0": -0.94, "HISS": -0.82, "HSE06, relaxed": -0.98}, "barrier_eV": {"r²SCAN": 0.43, "HSE06": 0.5, "DD-PBE0": 0.51, "HISS": 0.62, "HSE06, relaxed": 0.49}, "barrier's_range_across_methods": {"eV": 0.18, "percent_of_their_mean": 36}, "zero-point_change_eV": -0.04, "rates": {"100 °C": {"prefactor_THz": 33.0, "log10_of_the_rate_per_second": {"r²SCAN": 7.7, "HSE06": 6.8, "DD-PBE0": 6.6, "HISS": 5.2, "HSE06, relaxed": 6.9}, "range_in_decades": 2.5}, "250 °C": {"prefactor_THz": 28.0, "log10_of_the_rate_per_second": {"r²SCAN": 9.3, "HSE06": 8.7, "DD-PBE0": 8.5, "HISS": 7.5, "HSE06, relaxed": 8.7}, "range_in_decades": 1.8}, "400 °C": {"prefactor_THz": 27.0, "log10_of_the_rate_per_second": {"r²SCAN": 10.2, "HSE06": 9.7, "DD-PBE0": 9.6, "HISS": 8.8, "HSE06, relaxed": 9.7}, "range_in_decades": 1.4}}}]}, {"charge": "0", "start": {"vacant_O_site_in_the_perfect_film": {"its_metals_(and_how_many_O_each_has)": "Zn at 2.01 Å (4 O), Sn at 2.04 Å (6 O), Sn at 2.18 Å (6 O), Sn at 2.50 Å (6 O)", "Bader_charge_e": -1.31, "electron's_potential_energy_over_the_mean_at_O_eV": -0.25}, "trapped_electrons": {"of_the_highest_filled_level": "Sn with 5 O has 22% (and gains 0.85 e), Zn with 3 O has 16% (and gains 0.26 e)", "closest_of_those_metals": "Sn–Zn at 2.64 Å, against 3.52 in the perfect film"}}, "search": "14 relaxations at neighbouring places, 16 NEBs and 14 saddles", "ionising": "It can give electrons to the conduction band. In r²SCAN the lowest such way found has its top 1.40 eV over the start. That is only an upper bound, and has no rate, since the band lies well over its true edge at this k-point. That way is lower than any hop that was found at this charge, so in r²SCAN it would probably ionise first.", "hops": [{"hop": "the vacancy moves", "saddles_on_the_way": 1, "at_the_highest": "a rearrangement on the way", "film's_change": {"furthest_move": "O by 1.94 Å", "move_over_0.5_Å": "7 O, 6 Zn and 1 Sn", "bonds_broken": "1 Al–O, 1 Sn–O and 6 Zn–O", "bonds_made": "1 Sn–O and 6 Zn–O"}, "saddle": {"its_unstable_mode_moves_most": "O", "moving_O's_metals": "Zn at 1.82 Å (4 O), Sn at 2.03 Å (6 O)", "atoms_within_3.5_Å_of_the_moving_O_xyz": "O 0.00 0.00 0.00; Zn -0.64 0.74 1.54; Sn -0.97 0.47 -1.72; Al 1.18 2.13 -0.62; O -0.42 -1.49 -2.04; O 0.77 1.35 -2.16; O 0.12 2.59 0.74; O -2.73 -0.12 -0.94; Sn -0.67 -2.81 -0.52; O 0.71 -0.02 2.90; O 1.13 -2.79 0.55; O 2.69 1.64 0.11; Zn 2.26 0.98 2.02; Zn 3.25 -0.09 -0.62; Sn 1.62 -1.74 2.35; O 3.02 -0.78 1.27; O -2.16 0.57 2.58", "imaginary_wavenumber_cm⁻¹": 167}, "end": {"trapped_electrons": {"of_the_highest_filled_level": "Sn with 4 O has 29% (and gains 0.91 e)"}, "metals_about_the_emptied_site": "AlSnZn"}, "end_over_the_start_eV": {"r²SCAN": 0.97, "HSE06": 1.08, "DD-PBE0": 1.12, "HISS": 1.24, "HSE06, relaxed": 1.07}, "barrier_eV": {"r²SCAN": 1.54, "HSE06": 1.66, "DD-PBE0": 1.72, "HISS": 1.89, "HSE06, relaxed": 1.65}, "barrier's_range_across_methods": {"eV": 0.35, "percent_of_their_mean": 21}, "zero-point_change_eV": 0.0, "rates": {"100 °C": {"prefactor_THz": 9.8, "log10_of_the_rate_per_second": {"r²SCAN": -7.8, "HSE06": -9.5, "DD-PBE0": -10.2, "HISS": -12.5, "HSE06, relaxed": -9.4}, "range_in_decades": 4.8}, "250 °C": {"prefactor_THz": 11.0, "log10_of_the_rate_per_second": {"r²SCAN": -1.8, "HSE06": -3.0, "DD-PBE0": -3.5, "HISS": -5.2, "HSE06, relaxed": -2.9}, "range_in_decades": 3.4}, "400 °C": {"prefactor_THz": 12.0, "log10_of_the_rate_per_second": {"r²SCAN": 1.6, "HSE06": 0.6, "DD-PBE0": 0.2, "HISS": -1.1, "HSE06, relaxed": 0.7}, "range_in_decades": 2.6}}}, {"hop": "the vacancy moves", "saddles_on_the_way": 1, "film's_change": {"furthest_move": "O by 2.26 Å", "move_over_0.5_Å": "6 O, 4 Zn and 1 Sn", "bonds_broken": "2 Sn–O and 3 Zn–O", "bonds_made": "5 Zn–O"}, "saddle": {"its_unstable_mode_moves_most": "O", "moving_O's_metals": "Sn at 1.99 Å (5 O), Sn at 2.01 Å (5 O)", "atoms_within_3.5_Å_of_the_moving_O_xyz": "O 0.00 0.00 0.00; Sn -1.67 -0.50 -0.97; Sn 0.94 0.55 1.69; O -1.95 -1.95 0.48; O -1.19 0.87 -2.40; Sn 1.87 -2.06 -0.47; O 2.36 1.46 0.55; O 0.30 -1.07 2.61; Zn -1.23 2.80 0.86; O 0.06 2.30 2.21; Sn -1.65 -1.55 2.45; O -1.39 -1.92 -2.41; O 1.40 -1.92 -2.41", "imaginary_wavenumber_cm⁻¹": 226}, "end": {"trapped_electrons": {"of_the_highest_filled_level": "Sn with 4 O has 30% (and gains 1.02 e)"}, "metals_about_the_emptied_site": "Sn3"}, "end_over_the_start_eV": {"r²SCAN": 0.03, "HSE06": 0.02, "DD-PBE0": 0.03, "HISS": 0.09, "HSE06, relaxed": 0.02}, "barrier_eV": {"r²SCAN": 1.54, "HSE06": 1.81, "DD-PBE0": 2.01, "HISS": 2.37, "HSE06, relaxed": 1.78}, "barrier's_range_across_methods": {"eV": 0.83, "percent_of_their_mean": 44}, "zero-point_change_eV": -0.11, "rates": {"100 °C": {"prefactor_THz": 19000.0, "log10_of_the_rate_per_second": {"DD-PBE0": -10.9, "HSE06, relaxed": -7.8}, "range_in_decades": 3.1}, "250 °C": {"prefactor_THz": 14000.0, "log10_of_the_rate_per_second": {"DD-PBE0": -3.2, "HSE06, relaxed": -1.0}, "range_in_decades": 2.2}, "400 °C": {"prefactor_THz": 13000.0, "log10_of_the_rate_per_second": {"DD-PBE0": 1.0, "HSE06, relaxed": 2.8}, "range_in_decades": 1.7}}, "notes": ["At the saddle, in r²SCAN, HSE06 and HISS, the highest filled level lies over the conduction edge or within 0.3 eV of it, so in a larger cell the band may take its electrons.", "At the saddle, in HISS, two electrons are unpaired, though the structure was found without spin.", "At the saddle, the program warns of gap_may_close in HISS.", "Its prefactor is unusually large, as the modes are much softer at the saddle. The harmonic rate may be too high."]}], "notes": ["The search went on past any minimum in which its electrons stayed on the same two metals, or in the same lone pair of a Sn, Sb or Ge, and counted that as its own site."]}], "note_on_the_runs": "A run of rough relaxations has up to four, with the time of all and the steps of the longest.", "run_times": ["rough r²SCAN relaxations of a search, in our DFT code, 8 runs (164 atoms): 103 to 827 s each on 4 vCPUs (AMD EPYC, AMD EPYC 9755, Intel Xeon).", "rough r²SCAN bands, with their saddles and descents, in our DFT code, 40 runs (164 atoms): 238 to 3,714 s each on 4 vCPUs (AMD EPYC, AMD EPYC 9755, Intel Xeon).", "r²SCAN saddle search and single point, in our DFT code, 7 runs (164 atoms): 225 to 1,601 s each on 8 vCPUs (AMD EPYC, AMD EPYC 9755, Intel Xeon).", "single points in HSE06, DD-PBE0, HISS, with the search for lower states, in our DFT code, 10 runs (164 atoms): 36 to 357 s each on one H100.", "HSE06 saddle search and single point, in our DFT code, 5 runs (164 atoms): 27 to 41 s each on one H100.", "r²SCAN relaxation and single point, in our DFT code, 5 runs (164 atoms): 184 to 550 s each on 8 vCPUs (AMD EPYC, Intel Xeon).", "HSE06 relaxation and single point, in our DFT code, 5 runs (164 atoms): 21 to 42 s each on one H100.", "the whole cell's rough r²SCAN force constants, by finite differences, in our DFT code, 8 runs (164 atoms): 155 to 271 s each on one H100.", "single points in r²SCAN, HSE06, DD-PBE0, HISS, with the search for lower states, in our DFT code, 2 runs (164 atoms): 42 to 43 s each on one H100."]}